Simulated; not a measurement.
{"material": "Fm-3m Pd(100) on C2/c Li₃TaO₄(001)", "family": "metals on semiconductors and insulators", "design": {"substrate": "Li3TaO4", "film": "Pd", "fit": 1}, "method": "One abrupt interface between two stoichiometric slabs in vacuum, at 0 K, with the film strained to the substrate. Indices are on the axes of each space group's standard setting. Each crystal was relaxed beforehand in r²SCAN+rVV10 in VASP. The learned potential PET-MAD ranked its faces and endings, and with D3 chose the arrangement, and but for magnetic metals and some other magnets set the film's thinning and inner displacements and each slab's far face, which DFT holds as they are. r²SCAN+rVV10 in our DFT code (PAW, 480 eV, dipole correction) relaxed up to 6 Å on each side of the interface, and the same atoms of each slab alone, for up to three pairs of endings. The values are those of the pair with the highest work of separation less the cost of its two cuts, which is the potential's less what the bare slabs gain in DFT. Band edges are those of the unstrained bulk crystals in HSE06, plus any spin–orbit shift from r²SCAN in VASP, lined up by the atoms' potentials in each slab's middle, and followed to the interface along any field there.", "check_against_measurements": {"summary": "The barriers were compared with published measurements on 249 pairs, whatever face was measured and with a pair's two barriers related by its measured gap, and were 0.45 eV off for electrons and 0.53 for holes (root mean square), with the largest misses on wide gaps. Their differences between two substrates under one metal beat predicting none, though for electrons only narrowly without the gaps of over 5 eV, but those between two metals on one substrate didn't: they were 0.44 eV off against 0.38, though 70% of those measured at 0.2 eV or more had the right sign. The works were compared with those of 62 pairs, mostly from liquid drops on ceramics or glass and then raised by 28% (the median by which the solid metals' calculated surface energies exceed their liquids' measured surface tensions), and were 0.76 J/m² too high on average, most of all on nitrides, SiC and diamond, and their differences were worse than predicting none (1.04 against 0.54 J/m²). The dipole is unchecked. Where two metals' barriers were calculated to differ by 0.65 eV or more, the measured difference was typically a third of that, so a ranking of metals is the calculation's, and may not hold in real contacts. The 25 electron barriers that were calculated at 0.6 eV or less, with 1.5 eV or more for holes, were 0.5 eV too low on average. About a fifth of the library was added after this comparison: most of its magnets, ordered alloys and semimetals, every crystal of over 24 atoms, and those with Pr, Nd or a noble gas. Eleven electron barriers with those metals, seven of them Cr's, were then 0.77 eV off, or 0.43 without Cr on BN, which was 2.2 eV too low. Three more were stopped unfinished.", "properties": {"electron barrier": {"bar": "missed, with an error in a change of substrate of 0.63 eV, against a bar of 0.40 and 1.31 for predicting no change", "least_change_taken_as_resolved": "0.65 eV"}, "hole barrier": {"bar": "missed, with an error in a change of substrate of 0.80 eV, against a bar of 0.40 and 1.71 for predicting no change", "least_change_taken_as_resolved": "0.8 eV"}}, "failed": {"a barrier's change between two metals on one substrate": "an error of 0.44 eV, against a bar of 0.40 and 0.38 for predicting no change", "work of separation": "an error in a change of 1.04 J/m², against a bar of 0.45 and 0.54 for predicting no change"}}, "known_limit": "Against measurements of liquid metals on crystals with a gap, this method's works of separation did worse than predicting no change. They are those of ideal, clean faces, and can be many times the measured ones, above all on diamond, SiC and nitrides.", "warnings": ["Only those faces of Li₃TaO₄ that have small cells were tried, so it may have one of lower energy.", "Nothing tests how far the two crystals would react in time, or whether this interface could be grown. Other faces, endings or oxygen contents can give very different values."], "substrate": {"formula": "Li3TaO4", "space_group": "C2/c", "lattice_lengths_A": [8.431, 8.459, 9.246], "face": "(001)", "cells_in_the_ending": 1, "outer_planes_before_relaxing": "Li₃TaO₄, Li₃TaO₄ at 2.2 Å", "on_the_relaxed_bare_face": "each element's outermost atom lies at a depth of 0.0 Å for O, 0.2 Å for Li and 0.5 Å for Ta", "hse06_gap_eV": 6.16, "r2scan_rvv10_gap_without_spin_orbit_coupling_eV": 5.12, "spin_orbit_coupling_included": true, "bare_ionisation_energy_eV": 7.65, "bare_electron_affinity_eV": 1.5}, "film": {"formula": "Pd", "space_group": "Fm-3m", "lattice_lengths_A": [3.897, 3.897, 3.897], "face": "(100)", "cells_in_the_ending": 1, "outer_planes_before_relaxing": "Pd, Pd at 1.9 Å", "note": "The lattice lengths are the unstrained crystal's, and the bare levels the strained film's.", "bare_work_function_eV": 5.22}, "fit": "5 cells of Pd(100) on 1 of Li₃TaO₄(001), with [01-3] along [1-10], in 35.7 Å² and 110 atoms; the film is strained by −2.9% and −3.2% in the plane and +4.5% along its normal", "values": {"electron_barrier_eV": 2.72, "hole_barrier_eV": 3.44, "work_of_separation_J_per_m2": 1.15, "shortest_distance_across_A": 2.21, "interface_dipole_eV": 1.01}, "standard_errors": {"work_of_separation_J_per_m2": 0.02, "electron_barrier_eV": 0.12, "hole_barrier_eV": 0.12, "interface_dipole_eV": 0.12, "shortest_distance_across_A": 0.04}, "definitions": {"electron_barrier_eV": "The substrate's conduction edge less the Fermi level.", "hole_barrier_eV": "The Fermi level less the substrate's valence edge.", "work_of_separation_J_per_m2": "The energy to part the interface into two relaxed slabs, with the film still strained.", "shortest_distance_across_A": "The shortest distance between an atom of the substrate and one of the film.", "interface_dipole_eV": "How far joining raises the film's levels against the substrate's, from where a common vacuum level puts them.", "standard_errors": "Rough allowances for tied endings, a field in a slab, charge in r²SCAN's bands or a semimetal's gap on the k-mesh. They aren't statistical, and leave out the method's own error."}, "search": ["the learned potential PET-MAD, with D3's dispersion, relaxed 32 placings of 2 pairs of endings, and has a work of separation of 1.29 J/m² for this one", "Li₃TaO₄ ends, before relaxing and in one cell of its face, in Li₃TaO₄, Li₃TaO₄ at 2.2 Å"], "other_endings": ["in the same DFT with Li₃TaO₄ ending in Li₃TaO₄, Li₃TaO₄ at 2.1 Å, which ranks 0.04 J/m² behind: electron barrier 2.97 eV, hole barrier 3.19 eV, dipole +0.76 eV and work of separation 1.12 J/m², with a bare ionisation energy of 7.65 eV for Li₃TaO₄ and Pd–O nearest across (its joined cell's furthest atom, of Pd, moved 0.19 Å)", "another pair of endings ties with the first, in this ranking or in the potential's alone, so its values could have come first"], "bonding": "shortest distance across 2.21 Å (Pd–O, the film's atom first); contacts within 1.17 times their covalent radii and 0.7 Å of both atoms' shortest: Pd–O 2.8 per nm² at 2.21 Å, Pd–Ta 5.6 per nm² at 2.58–3.10 Å, Pd–Li 19.6 per nm² at 2.71–3.12 Å", "structure": {"cell_A": [[5.971, 0.0, 0.0], [-0.02, 5.971, 0.0], [0.0, 0.0, 44.8]], "symbols": "Li O O Li Ta O Li O O Li O Ta Li O O Li Li O O Li Ta O Li O O Li O Ta Li O O Li Li O O Li Ta O Li O O Li O Ta Li O O Li Li O O Li Ta O Li O O Li O Ta Li O O Li Li O O Li Ta O Li O O Li O Ta Li O O Li Pd Pd Pd Pd Pd Pd Pd Pd Pd Pd Pd Pd Pd Pd Pd Pd Pd Pd Pd Pd Pd Pd Pd Pd Pd Pd Pd Pd Pd Pd", "substrate_atoms": 80, "positions_from_the_learned_potential_A": [[0.89, 2.08, 6.92], [2.51, 0.97, 6.76], [5.02, 3.64, 6.72], [0.33, 5.12, 7.0], [3.94, 2.14, 7.19], [5.27, 0.81, 7.13], [3.65, 5.22, 6.97], [2.32, 3.66, 7.21], [3.72, 2.32, 9.07], [2.14, 0.74, 9.04], [0.76, 5.15, 9.06], [2.02, 3.76, 9.1], [5.52, 0.72, 9.14], [0.84, 2.29, 9.2], [3.63, 5.14, 9.23], [5.2, 3.75, 9.29], [3.7, 2.26, 11.14], [2.34, 3.82, 11.1], [5.17, 0.67, 11.14], [0.76, 2.0, 11.19], [3.71, 5.43, 11.2], [2.32, 0.7, 11.26], [0.73, 5.32, 11.3], [5.14, 3.83, 11.3], [3.8, 5.13, 13.16], [2.24, 3.65, 13.17], [0.67, 2.3, 13.2], [5.22, 3.53, 13.25], [2.23, 1.01, 13.26], [3.79, 2.3, 13.31], [0.64, 5.15, 13.35], [5.23, 0.73, 13.35], [3.73, 5.22, 15.21], [5.3, 3.83, 15.22], [2.18, 0.68, 15.26], [3.47, 2.25, 15.31], [0.94, 5.23, 15.31], [2.18, 3.81, 15.36], [0.83, 2.24, 15.39], [5.33, 0.67, 15.4], [0.63, 5.31, 17.27], [5.13, 3.74, 17.28], [3.78, 2.17, 17.32], [5.02, 0.75, 17.36], [2.48, 3.73, 17.37], [3.77, 5.29, 17.42], [0.66, 2.15, 17.46], [2.22, 0.76, 17.47], [0.72, 5.24, 19.33], [5.32, 0.83, 19.33], [2.16, 3.68, 19.37], [3.73, 4.97, 19.42], [0.74, 2.44, 19.43], [5.29, 3.68, 19.48], [3.72, 2.33, 19.51], [2.16, 0.85, 19.52], [0.82, 2.14, 21.39], [5.24, 0.65, 21.39], [3.64, 5.28, 21.43], [2.24, 0.55, 21.48], [5.2, 3.99, 21.47], [0.8, 5.29, 21.54], [3.62, 2.17, 21.57], [2.24, 3.72, 21.55], [0.78, 2.21, 23.48], [2.33, 0.84, 23.44], [5.14, 3.69, 23.48], [0.47, 5.21, 23.52], [3.95, 2.23, 23.54], [5.19, 0.82, 23.6], [3.79, 5.24, 23.62], [2.29, 3.65, 23.66], [3.68, 2.33, 25.47], [2.27, 0.71, 25.45], [0.7, 5.09, 25.56], [2.07, 3.76, 25.6], [5.5, 0.75, 25.62], [0.92, 2.22, 25.73], [3.52, 5.14, 25.73], [5.06, 3.89, 25.59], [2.04, 5.36, 38.08], [3.83, 5.96, 36.06], [2.04, 5.36, 34.04], [3.84, 5.96, 32.03], [2.03, 5.39, 29.99], [3.81, 5.89, 27.79], [5.64, 0.58, 38.08], [1.45, 1.18, 36.06], [5.64, 0.59, 34.04], [1.46, 1.19, 32.02], [5.63, 0.57, 29.97], [1.46, 1.23, 27.94], [0.85, 2.97, 38.08], [2.64, 3.57, 36.06], [0.86, 2.98, 34.04], [2.64, 3.58, 32.01], [0.84, 2.98, 30.02], [2.67, 3.56, 28.12], [4.43, 4.16, 38.08], [0.25, 4.76, 36.06], [4.44, 4.17, 34.04], [0.26, 4.77, 32.03], [4.46, 4.19, 30.01], [0.28, 4.78, 27.89], [3.24, 1.78, 38.08], [5.03, 2.37, 36.06], [3.25, 1.78, 34.04], [5.04, 2.38, 32.02], [3.27, 1.74, 30.0], [5.01, 2.36, 27.99]], "relaxed_positions_A": [[0.89, 2.08, 6.92], [2.51, 0.97, 6.76], [5.02, 3.64, 6.72], [0.33, 5.12, 7.0], [3.94, 2.14, 7.19], [5.27, 0.81, 7.13], [3.65, 5.22, 6.97], [2.32, 3.66, 7.21], [3.72, 2.32, 9.07], [2.14, 0.74, 9.04], [0.76, 5.15, 9.06], [2.02, 3.76, 9.1], [5.52, 0.72, 9.14], [0.84, 2.29, 9.2], [3.63, 5.14, 9.23], [5.2, 3.75, 9.29], [3.7, 2.26, 11.14], [2.34, 3.82, 11.1], [5.17, 0.67, 11.14], [0.76, 2.0, 11.19], [3.71, 5.43, 11.2], [2.32, 0.7, 11.26], [0.73, 5.32, 11.3], [5.14, 3.83, 11.3], [3.8, 5.13, 13.16], [2.24, 3.65, 13.17], [0.67, 2.3, 13.2], [5.22, 3.53, 13.25], [2.23, 1.01, 13.26], [3.79, 2.3, 13.31], [0.64, 5.15, 13.35], [5.23, 0.73, 13.35], [3.73, 5.22, 15.21], [5.3, 3.83, 15.22], [2.18, 0.68, 15.26], [3.47, 2.25, 15.31], [0.94, 5.23, 15.31], [2.18, 3.81, 15.36], [0.83, 2.24, 15.39], [5.33, 0.67, 15.4], [0.63, 5.31, 17.27], [5.13, 3.74, 17.28], [3.78, 2.17, 17.32], [5.02, 0.75, 17.36], [2.48, 3.73, 17.37], [3.77, 5.29, 17.42], [0.66, 2.15, 17.46], [2.22, 0.76, 17.47], [0.72, 5.24, 19.33], [5.32, 0.83, 19.33], [2.16, 3.68, 19.37], [3.73, 4.97, 19.42], [0.74, 2.44, 19.43], [5.29, 3.68, 19.48], [3.72, 2.33, 19.51], [2.16, 0.85, 19.52], [0.82, 2.14, 21.39], [5.24, 0.66, 21.4], [3.64, 5.28, 21.43], [2.24, 0.55, 21.48], [5.2, 3.99, 21.48], [0.8, 5.29, 21.54], [3.62, 2.17, 21.57], [2.23, 3.72, 21.57], [0.79, 2.22, 23.49], [2.34, 0.83, 23.44], [5.15, 3.69, 23.48], [0.49, 5.2, 23.53], [3.95, 2.24, 23.55], [5.19, 0.82, 23.59], [3.77, 5.23, 23.62], [2.3, 3.65, 23.68], [3.69, 2.33, 25.48], [2.27, 0.7, 25.45], [0.71, 5.07, 25.56], [2.08, 3.75, 25.65], [5.51, 0.73, 25.61], [0.93, 2.19, 25.74], [3.53, 5.14, 25.76], [5.08, 3.88, 25.59], [2.02, 5.36, 38.14], [3.81, 5.95, 36.13], [2.03, 5.36, 34.1], [3.81, 5.95, 32.08], [2.01, 5.4, 30.02], [3.8, 5.91, 27.81], [5.62, 0.58, 38.14], [1.44, 1.18, 36.13], [5.62, 0.58, 34.1], [1.44, 1.19, 32.06], [5.61, 0.57, 30.0], [1.43, 1.24, 27.97], [0.83, 2.97, 38.14], [2.62, 3.57, 36.13], [0.84, 2.97, 34.1], [2.63, 3.57, 32.04], [0.82, 2.97, 30.05], [2.64, 3.57, 28.16], [4.41, 4.16, 38.14], [0.23, 4.76, 36.13], [4.42, 4.17, 34.1], [0.24, 4.77, 32.07], [4.44, 4.19, 30.05], [0.26, 4.77, 27.94], [3.23, 1.77, 38.14], [5.01, 2.37, 36.13], [3.23, 1.78, 34.1], [5.02, 2.37, 32.06], [3.24, 1.73, 30.03], [4.98, 2.36, 28.03]], "largest_force_eV_per_A": 0.029}, "run_times": ["structure search with the learned potential PET-MAD and D3 (110 atoms): 273 s on 16 vCPUs (AMD EPYC).", "r²SCAN+rVV10 potentials and edges of a bulk crystal in our DFT code (32 atoms): 25 s on 16 vCPUs (AMD EPYC).", "HSE06 band edges of a bulk crystal in our DFT code (32 atoms): 13 s on 60 vCPUs (AMD EPYC).", "r²SCAN+rVV10 relaxation of a slab in our DFT code, 5 runs (30 to 110 atoms): 48 to 725 s each on 16 vCPUs (AMD EPYC, Intel Xeon).", "r²SCAN+rVV10 single point of a slab in our DFT code, 5 runs (30 to 110 atoms): 43 to 205 s each on 16 vCPUs (AMD EPYC, Intel Xeon)."]}